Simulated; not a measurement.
{"formula": "La3CuSe6", "space_group": "P2_1/m", "property": "effective masses", "method": {"name": "r²SCAN+rVV10 without spin–orbit coupling or phonons, as the bare bands' conductivity masses, averaged over each edge's carriers at 300 K", "program": "The DFT code and BoltzTraP2 26.3.1", "known_error": "In our tests against HSE06 with spin–orbit coupling, r²SCAN's mean masses were 8% off for the electrons of 12 semiconductors and 13% off for the holes of nine, which were mostly too light."}, "notes": ["A carrier's mass is the harmonic mean over directions.", "The distance to the next band is the least at one k-point, among the states within 0.1 eV of the edge.", "Coordinates of k are in the reciprocal axes of the conventional cell.", "The remaining notes are on the crystal's structure and ground state.", "r²SCAN+rVV10 puts Cu's and Ag's filled d levels too high, so such a compound's gap is typically 0.6 to 1.1 eV too narrow, and can close."], "structure": {"cell": {"a": 7.259, "b": 17.357, "c": 8.192, "beta": 90.83}, "sites": [["La", "2e", 0.2292, 0.25, 0.0494], ["La", "2e", 0.7648, 0.25, 0.5574], ["La", "4f", 0.2535, 0.086, 0.4385], ["La", "4f", 0.2817, 0.5901, 0.0536], ["Cu", "4f", 0.0989, 0.0274, 0.7998], ["Se", "2e", 0.1148, 0.25, 0.3908], ["Se", "2e", 0.861, 0.25, 0.9065], ["Se", "4f", 0.1109, 0.0797, 0.0854], ["Se", "4f", 0.1134, 0.5818, 0.3927], ["Se", "4f", 0.4166, -0.0003, 0.7445], ["Se", "4f", 0.4136, 0.179, 0.7403], ["Se", "4f", 0.4308, 0.6784, 0.7486]], "relaxed_in": "r²SCAN+rVV10", "starting_structure": "a guess, made by putting other elements into another crystal's structure, and relaxing or resizing it with learned potentials"}, "values": {"electron_mass_mₑ": 0.23, "electron_masses_by_direction_mₑ": {"along b": 0.08, "at 6° from [10−1]": 4.9, "at 13° from [101]": 6.5}, "electron_density_of_states_mass_mₑ": 1.7, "effective_density_of_conduction_states_at_300_K_per_cm3": 5.4e+19, "conduction_bottom_at": "Γ", "distance_to_the_next_conduction_band_eV": 0.0, "hole_mass_mₑ": 1.0, "hole_masses_by_direction_mₑ": {"along b": 0.41, "at 4° from the normal to the ab plane": 2.1, "at 4° from a": 12}, "hole_density_of_states_mass_mₑ": 1.9, "effective_density_of_valence_states_at_300_K_per_cm3": 6.4e+19, "valence_top_at": "zone-boundary point k = (0.5, 0, 0)", "distance_to_the_next_valence_band_eV": 0.04}, "ground_state": {"method": "r²SCAN+rVV10", "program": "dft", "energy_above_hull_meV_per_atom": 9, "magnetic_order": "none"}, "notes_on_the_results": {"notes": ["Two bands meet at the conduction bottom, to within 5 meV.", "The remaining notes are on the crystal's structure and ground state.", "An estimate puts this formula's other structure higher. It rests on a stored DFT result in the DFT code's r²SCAN+D4, shifted by a fit to the scale of the DFT code's r²SCAN+rVV10. Only the shift depends on a structure that a learned potential relaxed."]}, "run_times": {"this_property": ["r²SCAN+rVV10 single point with band energies, 7 runs (40 atoms, 12 k-points): from 19 s (bands at 1 k-point) to 9.3 min (bands at 320 k-points) on 16 vCPUs, summing to 33 min.", "BoltzTraP2, band interpolation and Boltzmann transport (40 atoms, 10 bands, 664 irreducible k-points): 17 s on 4 vCPUs (AMD EPYC).", "Together these used 8.9 vCPU-hours."]}}